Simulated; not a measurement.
{"formula": "TlGdSiS4", "space_group": "P2_1", "property": "orbital make-up of the electronic states", "method": {"name": "r²SCAN+rVV10, with Löwdin's projections of the states", "program": "our DFT code", "known_error": "In our tests on 61 crystals, our DFT code and VASP agreed within 0.05 eV on a centre and 1 point on a share nine times in ten, but another choice of orbitals often changes a share by 10 to 60% of itself, and typically moves a centre by 0.1 eV, or by 0.3 for an early metal's d and 0.7 for a metal's p."}, "notes": ["Our DFT code projects the states on free atoms' orbitals, made orthogonal by Löwdin's method, and our own script averages over energy, so counts and shares are approximate.", "A shell's centre is the mean energy of the middle 80% of its filled states, over all its element's atoms, and its marks are the means around their 10% and 90% points. Its count includes its share of the bonds, so a formally empty shell has one too.", "r²SCAN puts Gd's filled 4f states about 3 eV too high, and its empty ones too low.", "Energies are from the valence-band top, and states are counted down to −12 eV, or −17 for Tl 6s, Tl 6p, Gd 5d, Si 3p and S 3p. A shell may have gaps between its marks, so its centre is a mean and needn't be a level. Weight in a distant band can pull a mark far out, and the centre too.", "The shares of the highest filled and the lowest empty state are means over any states that are degenerate with them. Those within 0.3 eV can differ, since a flatter band nearby can outweigh that state.", "The rest of the states lies in shells that aren't named, such as most elements' outer s, or in no orbital, as between the atoms. Most metals' empty p shells aren't projected on, so their neighbours' counts and shares take in part of that weight.", "The d shell of Gd is wide enough to take in part of the neighbours' states, so its weight in the filled states can be too high.", "These states are calculated without spin–orbit coupling, which would split Gd 4f and Tl 6p.", "The remaining notes are on the crystal's structure and ground state.", "The gap in r²SCAN+rVV10 is typically 20 to 30% too narrow, by our tests.", "With spin–orbit coupling a gap in r²SCAN+rVV10 is usually too narrow, so it needn't be nearer the real one than the gap without.", "r²SCAN+rVV10 can choose the wrong magnetic order, or give one to a crystal that really has none."], "caution": "The crystal's structure or ground state is in some doubt; see the notes after the results.", "structure": {"cell": {"a": 6.39, "b": 6.564, "c": 8.574, "beta": 108.3}, "sites": [["Tl", "2a", 0.2352, 0, 0.432], ["Gd", "2a", 0.2675, 0.0166, 0.9476], ["Si", "2a", 0.2859, 0.4827, 0.1808], ["S", "2a", 0.0852, 0.4349, 0.9333], ["S", "2a", 0.0924, 0.4835, 0.3383], ["S", "2a", 0.4829, 0.7496, 0.2085], ["S", "2a", 0.4752, 0.7462, 0.7745]], "relaxed_in": "r²SCAN+rVV10", "starting_structure": "a guess, made by putting other elements into another crystal's structure, and relaxing or resizing it with learned potentials"}, "values": {"filled_shells": {"Tl 6s": {"electrons_per_atom": 1.9, "centre_eV": -3.55, "lower_mark_eV": -5.2, "upper_mark_eV": -0.6}, "Tl 6p": {"electrons_per_atom": 0.8, "centre_eV": null, "lower_mark_eV": null, "upper_mark_eV": -0.9}, "Gd 5d": {"electrons_per_atom": 1.7, "centre_eV": null, "lower_mark_eV": null, "upper_mark_eV": -0.7}, "Gd 4f": {"electrons_per_atom": 7.1, "centre_eV": -4.16, "lower_mark_eV": -4.2, "upper_mark_eV": -4.0}, "Si 3p": {"electrons_per_atom": 2.2, "centre_eV": null, "lower_mark_eV": null, "upper_mark_eV": -2.6}, "S 3p": {"electrons_per_atom": 4.6, "centre_eV": -1.94, "lower_mark_eV": -4.7, "upper_mark_eV": -0.4}}, "shares_within_0.3_eV_of_the_valence_band_top_percent": {"S 3p": 84, "Tl 6s": 9, "Gd 5d": 2, "Gd 4f": 1, "Tl 6p": 1, "the rest": 2}, "shares_within_0.3_eV_of_the_conduction_band_bottom_percent": {"Gd 4f": 93, "Gd 5d": 2, "Tl 6p": 1, "S 3p": 1, "the rest": 2}, "shares_of_the_highest_filled_state_percent": {"S 3p": 74, "Tl 6s": 19, "Gd 5d": 2, "Gd 4f": 1, "the rest": 3}, "shares_of_the_lowest_empty_state_percent": {"Gd 4f": 58, "Tl 6p": 22, "Gd 5d": 5, "Si 3p": 2, "S 3p": 2, "the rest": 11}}, "ground_state": {"method": "r²SCAN+rVV10", "program": "our DFT code", "energy_above_hull_meV_per_atom": 0, "magnetic_order": "antiferromagnetic", "kind_of_order_is_decided_in_this_method": false}, "notes_on_the_results": {"notes": ["Part of Tl 6p lies far down, among the s bands, which pull its lower mark down to −12.6 eV, and can pull its centre too, which comes out at −4.01 eV, so neither is given as a value.", "Part of Gd 5d lies far down, among the s bands, which pull its lower mark down to −11.9 eV, and can pull its centre too, which comes out at −3.29 eV, so neither is given as a value.", "Part of Si 3p lies far down, among the s bands, which pull its lower mark down to −12.1 eV, and can pull its centre too, which comes out at −6.56 eV, so neither is given as a value.", "The remaining notes are on the crystal's structure and ground state.", "The magnetic order is undecided, since the lowest states are too close to rank with confidence.", "The gap depends on the order: in r²SCAN+rVV10 and on the same k-points, another state, with a net moment of 7.0 μB per formula unit, has a gap that is 0.07 eV narrower."]}, "run_times": {"this_property": ["Our DFT code, r²SCAN+rVV10 single point with density of states (14 atoms, 48 k-points, 567-point k-mesh for the density of states, spin-polarised): 2.5 min on 16 vCPUs (AMD EPYC)."]}}